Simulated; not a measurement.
{"material": "R-3m Ba₃V₂O₈(0001) on R-3 CaPdF₆(01-12)", "family": "junctions of semiconductors and insulators", "design": {"substrate": "CaPdF6", "film": "Ba3V2O8", "fit": 1}, "method": "One abrupt interface between two stoichiometric slabs in vacuum, at 0 K, with the film strained to the substrate. Indices are on the axes of each space group's standard setting. Each crystal was relaxed beforehand in r²SCAN+rVV10 in VASP. The learned potential PET-MAD ranked its faces and endings, and with D3 chose the arrangement, and but for magnetic metals and some other magnets set the film's thinning and inner displacements and each slab's far face, which DFT holds as they are. r²SCAN+rVV10 in our DFT code (PAW, 480 eV, dipole correction) relaxed up to 6 Å on each side of the interface, and the same atoms of each slab alone, for up to three pairs of endings. The values are those of the pair with the highest work of separation less the cost of its two cuts, which is the potential's less what the bare slabs gain in DFT. Band edges are those of the unstrained bulk crystals in HSE06, plus any spin–orbit shift from r²SCAN in VASP, lined up by the atoms' potentials in each slab's middle, and followed to the interface along any field there.", "check_against_measurements": {"summary": "The valence offsets were compared with published measurements on 103 pairs, whatever face was measured, and the conduction offsets on 40, many of them derived from measured gaps. They were 0.91 and 0.93 eV off (root mean square). Half of the valence offsets were within 0.38 eV, but 19 missed by over 1 eV, and the worst by 3.9 eV. Sorted afterwards, those with a face that is said to be made neutral by a partly filled plane, or with a warning of a field, did no better than predicting no change, and those with a gap of over 6 eV were about 1.2 eV off. The work and the dipole are unchecked. About a fifth of the library was added after this comparison: most of its magnets, ordered alloys and semimetals, every crystal of over 24 atoms, and those with Pr, Nd or a noble gas.", "properties": {"valence offset": {"bar": "missed, with a mean error in a change of 0.92 eV, against a bar of 0.35 and 1.76 for predicting no change", "least_change_taken_as_resolved": "0.95 eV"}, "conduction offset": {"bar": "missed, with a mean error in a change of 0.70 eV, against a bar of 0.35 and 1.42 for predicting no change", "least_change_taken_as_resolved": "0.95 eV"}}}, "known_limit": "Our DFT code often warns that a k-mesh, which is shifted off Γ, lacks the crystal's symmetry. For 107 bulk crystals with that warning, the HSE06 gaps were within 0.1 eV of VASP's. Its effect on the slabs is untested.", "warnings": ["Nothing tests how far the two crystals would react in time, or whether this interface could be grown. Other faces, endings or oxygen contents can give very different values."], "caution": "Some of these results are doubtful; see the notes after them.", "substrate": {"formula": "CaPdF6", "space_group": "R-3", "lattice_lengths_A": [5.058, 5.058, 14.7], "face": "(01-12)", "cells_in_the_ending": 1, "outer_planes_before_relaxing": "F, F₂ at 1.0 Å, CaPd at 1.7 Å, F₂ at 2.3 Å", "on_the_relaxed_bare_face": "each element's outermost atom lies at a depth of 0.0 Å for F, 1.6 Å for Pd and 1.7 Å for Ca", "hse06_gap_eV": 4.43, "r2scan_rvv10_gap_without_spin_orbit_coupling_eV": 2.65, "spin_orbit_coupling_included": true, "bare_ionisation_energy_eV": 10.47, "bare_electron_affinity_eV": 6.03}, "film": {"formula": "Ba3V2O8", "space_group": "R-3m", "lattice_lengths_A": [5.751, 5.751, 21.286], "face": "(0001)", "cells_in_the_ending": 1, "outer_planes_before_relaxing": "Ba, O₃ at 0.6 Å, V at 1.2 Å, BaO₂ at 2.7 Å", "on_the_relaxed_bare_face": "each element's outermost atom lies at a depth of 0.0 Å for Ba, 0.4 Å for O and 1.0 Å for V", "note": "The lattice lengths are the unstrained crystal's, and the bare levels the strained film's.", "hse06_gap_eV": 5.34, "r2scan_rvv10_gap_without_spin_orbit_coupling_eV": 4.16, "spin_orbit_coupling_included": true, "bare_ionisation_energy_eV": 5.47, "bare_electron_affinity_eV": 0.13}, "fit": "2 cells of Ba₃V₂O₈(0001) on 2 of CaPdF₆(01-12), with [1-210] along [01-1-1], in 57.7 Å² and 158 atoms; the film is strained by +1.6% and −0.8% in the plane and +0.0% along its normal", "values": {"valence_offset_eV": 2.88, "conduction_offset_eV": 3.79, "work_of_separation_J_per_m2": 0.39, "shortest_distance_across_A": 2.52, "interface_dipole_eV": -2.12, "alignment": "staggered (type II), with the lower conduction edge in CaPdF₆ and the higher valence edge in Ba₃V₂O₈"}, "standard_errors": {}, "definitions": {"valence_offset_eV": "The film's valence edge less the substrate's.", "conduction_offset_eV": "The film's conduction edge less the substrate's.", "work_of_separation_J_per_m2": "The energy to part the interface into two relaxed slabs, with the film still strained.", "shortest_distance_across_A": "The shortest distance between an atom of the substrate and one of the film.", "interface_dipole_eV": "How far joining raises the film's levels against the substrate's, from where a common vacuum level puts them."}, "search": ["the learned potential PET-MAD, with D3's dispersion, relaxed 32 placings, and has a work of separation of 0.83 J/m² for this one", "CaPdF₆ ends, before relaxing and in one cell of its face, in F, F₂ at 1.0 Å, CaPd at 1.7 Å, F₂ at 2.3 Å", "Ba₃V₂O₈ ends, before relaxing and in one cell of its face, in Ba, O₃ at 0.6 Å, V at 1.2 Å, BaO₂ at 2.7 Å"], "other_endings": [], "bonding": "shortest distance across 2.52 Å (O–F, the film's atom first); contacts within 1.17 times their covalent radii and 0.7 Å of both atoms' shortest: Ba–F 6.9 per nm² at 2.75–3.11 Å", "structure": {"cell_A": [[0.0, 5.704, 0.0], [-10.116, 0.0, 0.0], [0.0, 0.0, 53.76]], "symbols": "F F F Ca Pd F F F F F F Ca Pd F F F F F F Ca Pd F F F F F F Ca Pd F F F F F F Ca Pd F F F F F F Ca Pd F F F F F F Ca Pd F F F F F F Ca Pd F F F F F F Ca Pd F F F F F F Ca Pd F F F Ba O O O V O Ba O V O O O Ba Ba O O O V O Ba O V O O O Ba Ba O O O V O Ba O V O O O Ba Ba O O O V O Ba O V O O O Ba Ba O O O V O Ba O V O O O Ba Ba O O O V O Ba O V O O O Ba", "substrate_atoms": 80, "positions_from_the_learned_potential_A": [[-1.62, 5.68, 6.96], [-4.02, 0.58, 7.98], [-3.2, 3.66, 7.95], [-4.96, 2.44, 8.72], [-2.48, 5.33, 8.59], [-1.78, 1.29, 9.24], [-0.94, 4.36, 9.2], [-3.33, 4.96, 10.31], [-4.17, 2.14, 10.75], [-1.53, 2.76, 11.75], [-0.69, 0.16, 11.8], [-2.53, 4.68, 12.42], [-5.06, 1.83, 12.42], [-4.37, 3.51, 13.03], [-3.51, 0.91, 13.08], [-0.86, 1.52, 14.1], [-1.67, 4.38, 14.5], [-4.07, 4.99, 15.52], [-3.22, 2.39, 15.57], [-5.06, 1.22, 16.18], [-2.53, 4.07, 16.18], [-1.84, 0.04, 16.79], [-0.99, 3.15, 16.84], [-3.38, 3.76, 17.87], [-4.2, 0.92, 18.26], [-1.54, 1.53, 19.28], [-0.69, 4.64, 19.33], [-2.52, 3.46, 19.92], [-5.08, 0.61, 19.93], [-4.33, 2.26, 20.6], [-3.65, 5.3, 20.81], [-0.99, 0.3, 21.56], [-1.45, 3.11, 21.98], [-3.66, 3.56, 23.34], [-2.86, 0.98, 23.24], [-4.72, 5.45, 23.16], [-2.04, 2.64, 23.77], [-1.19, 4.27, 24.4], [-0.44, 1.68, 24.26], [-2.64, 2.29, 25.53], [-6.68, 5.68, 6.96], [-9.08, 0.58, 7.98], [-8.26, 3.66, 7.95], [-10.02, 2.44, 8.72], [-7.54, 5.33, 8.59], [-6.84, 1.29, 9.24], [-6.0, 4.36, 9.2], [-8.38, 4.96, 10.31], [-9.23, 2.14, 10.75], [-6.59, 2.76, 11.75], [-5.75, 0.16, 11.8], [-7.59, 4.68, 12.42], [0.0, 1.83, 12.42], [-9.43, 3.51, 13.03], [-8.57, 0.91, 13.08], [-5.91, 1.52, 14.1], [-6.73, 4.38, 14.5], [-9.13, 4.99, 15.52], [-8.28, 2.39, 15.57], [0.0, 1.22, 16.18], [-7.59, 4.07, 16.18], [-6.9, 0.04, 16.79], [-6.04, 3.15, 16.84], [-8.44, 3.76, 17.87], [-9.26, 0.92, 18.26], [-6.6, 1.53, 19.28], [-5.75, 4.64, 19.33], [-7.57, 3.46, 19.94], [-0.02, 0.61, 19.94], [-9.36, 2.24, 20.61], [-8.7, 5.3, 20.81], [-6.06, 0.34, 21.56], [-6.44, 3.22, 22.1], [-8.64, 3.69, 23.48], [-7.9, 1.08, 23.23], [-9.76, 5.54, 23.19], [-7.07, 2.68, 23.88], [-6.23, 4.32, 24.53], [-5.54, 1.57, 24.33], [-7.76, 2.21, 25.58], [-4.33, 3.29, 46.8], [-7.07, 1.83, 46.37], [-6.77, 4.58, 46.36], [-9.31, 3.47, 46.25], [-7.68, 3.29, 45.74], [-9.36, 0.45, 44.34], [-6.06, 0.45, 44.25], [-7.54, 3.26, 44.04], [-9.37, 0.45, 42.63], [-5.14, 4.69, 42.05], [-5.1, 1.91, 42.04], [-7.76, 0.42, 42.07], [-7.69, 3.3, 41.48], [-6.0, 0.44, 39.85], [-8.55, 4.76, 39.28], [-8.58, 1.83, 39.28], [-5.93, 3.33, 39.26], [-9.37, 0.44, 38.68], [-6.03, 0.46, 37.25], [-7.69, 3.3, 37.12], [-4.29, 3.29, 36.98], [-6.0, 0.45, 35.55], [-6.83, 1.84, 34.96], [-6.78, 4.76, 34.95], [-4.38, 0.42, 34.97], [-9.37, 0.45, 34.38], [-7.69, 3.29, 32.76], [-5.17, 4.76, 32.18], [-5.21, 1.83, 32.19], [-7.62, 0.48, 32.17], [-6.0, 0.44, 31.58], [-7.7, 3.55, 30.29], [-9.44, 0.26, 29.97], [-5.98, 0.41, 29.9], [-7.65, 3.29, 28.6], [-8.38, 4.63, 27.85], [-8.54, 1.9, 28.17], [-6.06, 3.11, 28.05], [-6.2, 0.49, 27.23], [-9.39, 0.43, 46.8], [-2.01, 4.68, 46.37], [-1.71, 1.73, 46.36], [-4.25, 0.61, 46.25], [-2.62, 0.43, 45.74], [-4.31, 3.31, 44.34], [-1.01, 3.3, 44.25], [-2.49, 0.41, 44.04], [-4.32, 3.31, 42.63], [-0.08, 1.84, 42.05], [-0.04, 4.76, 42.04], [-2.7, 3.27, 42.07], [-2.63, 0.45, 41.48], [-0.94, 3.29, 39.85], [-3.49, 1.91, 39.28], [-3.53, 4.68, 39.28], [-0.87, 0.48, 39.26], [-4.31, 3.29, 38.68], [-0.97, 3.31, 37.25], [-2.63, 0.45, 37.12], [-9.35, 0.44, 36.98], [-0.94, 3.31, 35.55], [-1.77, 4.69, 34.96], [-1.73, 1.91, 34.95], [-9.44, 3.27, 34.97], [-4.31, 3.3, 34.38], [-2.63, 0.44, 32.76], [-0.12, 1.91, 32.18], [-0.15, 4.68, 32.19], [-2.56, 3.33, 32.17], [-0.93, 3.29, 31.59], [-2.59, 0.22, 30.23], [-4.28, 3.54, 29.93], [-0.81, 3.31, 29.91], [-2.61, 0.51, 28.52], [-2.94, 2.15, 28.21], [-3.81, 5.23, 27.84], [-1.06, 0.15, 27.89], [-0.7, 3.19, 27.24]], "relaxed_positions_A": [[-1.62, 5.68, 6.96], [-4.02, 0.58, 7.98], [-3.2, 3.66, 7.95], [-4.96, 2.44, 8.72], [-2.48, 5.33, 8.59], [-1.78, 1.29, 9.24], [-0.94, 4.36, 9.2], [-3.33, 4.96, 10.31], [-4.17, 2.14, 10.75], [-1.53, 2.76, 11.75], [-0.69, 0.16, 11.8], [-2.53, 4.68, 12.42], [-5.06, 1.83, 12.42], [-4.37, 3.51, 13.03], [-3.51, 0.91, 13.08], [-0.86, 1.52, 14.1], [-1.67, 4.38, 14.5], [-4.07, 4.99, 15.52], [-3.22, 2.39, 15.57], [-5.06, 1.22, 16.18], [-2.53, 4.07, 16.18], [-1.84, 0.04, 16.79], [-0.99, 3.15, 16.84], [-3.38, 3.76, 17.87], [-4.2, 0.92, 18.26], [-1.54, 1.53, 19.28], [-0.69, 4.64, 19.33], [-2.5, 3.45, 19.98], [-5.06, 0.6, 19.94], [-4.32, 2.26, 20.59], [-3.62, 5.29, 20.81], [-0.94, 0.3, 21.59], [-1.45, 3.12, 21.98], [-3.71, 3.55, 23.28], [-2.87, 0.98, 23.23], [-4.75, 5.46, 23.24], [-2.1, 2.65, 23.78], [-1.29, 4.31, 24.42], [-0.49, 1.73, 24.32], [-2.74, 2.31, 25.54], [-6.68, 5.68, 6.96], [-9.08, 0.58, 7.98], [-8.26, 3.66, 7.95], [-10.02, 2.44, 8.72], [-7.54, 5.33, 8.59], [-6.84, 1.29, 9.24], [-6.0, 4.36, 9.2], [-8.38, 4.96, 10.31], [-9.23, 2.14, 10.75], [-6.59, 2.76, 11.75], [-5.75, 0.16, 11.8], [-7.59, 4.68, 12.42], [0.0, 1.83, 12.42], [-9.43, 3.51, 13.03], [-8.57, 0.91, 13.08], [-5.91, 1.52, 14.1], [-6.73, 4.38, 14.5], [-9.13, 4.99, 15.52], [-8.28, 2.39, 15.57], [0.0, 1.22, 16.18], [-7.59, 4.07, 16.18], [-6.9, 0.04, 16.79], [-6.04, 3.15, 16.84], [-8.44, 3.76, 17.87], [-9.26, 0.92, 18.26], [-6.6, 1.53, 19.28], [-5.75, 4.64, 19.33], [-7.54, 3.45, 20.02], [0.0, 0.6, 19.95], [-9.35, 2.24, 20.6], [-8.66, 5.29, 20.8], [-6.03, 0.35, 21.57], [-6.47, 3.27, 22.1], [-8.67, 3.73, 23.51], [-7.95, 1.1, 23.24], [-9.81, 5.58, 23.34], [-7.1, 2.7, 23.9], [-6.24, 4.33, 24.57], [-5.57, 1.58, 24.34], [-7.8, 2.23, 25.61], [-4.33, 3.29, 46.7], [-7.07, 1.83, 46.27], [-6.77, 4.59, 46.26], [-9.31, 3.47, 46.15], [-7.68, 3.29, 45.64], [-9.36, 0.46, 44.24], [-6.06, 0.45, 44.15], [-7.54, 3.27, 43.94], [-9.37, 0.46, 42.53], [-5.14, 4.7, 41.95], [-5.1, 1.92, 41.94], [-7.75, 0.43, 41.97], [-7.69, 3.31, 41.38], [-6.0, 0.44, 39.75], [-8.54, 4.76, 39.18], [-8.58, 1.84, 39.18], [-5.93, 3.33, 39.16], [-9.37, 0.45, 38.58], [-6.03, 0.46, 37.15], [-7.69, 3.3, 37.02], [-4.29, 3.29, 36.88], [-6.0, 0.46, 35.45], [-6.83, 1.84, 34.86], [-6.78, 4.77, 34.85], [-4.38, 0.43, 34.87], [-9.37, 0.46, 34.28], [-7.69, 3.3, 32.66], [-5.17, 4.76, 32.08], [-5.21, 1.84, 32.09], [-7.61, 0.48, 32.07], [-6.0, 0.45, 31.49], [-7.7, 3.56, 30.12], [-9.42, 0.3, 29.9], [-5.95, 0.43, 29.79], [-7.65, 3.32, 28.44], [-8.41, 4.65, 27.69], [-8.52, 1.9, 28.0], [-6.06, 3.18, 27.89], [-6.15, 0.48, 27.19], [-9.39, 0.44, 46.7], [-2.01, 4.69, 46.27], [-1.71, 1.73, 46.26], [-4.25, 0.62, 46.15], [-2.62, 0.44, 45.64], [-4.31, 3.31, 44.24], [-1.01, 3.3, 44.15], [-2.49, 0.42, 43.94], [-4.32, 3.31, 42.53], [-0.08, 1.84, 41.95], [-0.04, 4.77, 41.94], [-2.7, 3.28, 41.97], [-2.63, 0.46, 41.38], [-0.94, 3.3, 39.75], [-3.49, 1.91, 39.18], [-3.53, 4.69, 39.18], [-0.87, 0.48, 39.16], [-4.31, 3.3, 38.58], [-0.97, 3.31, 37.15], [-2.63, 0.45, 37.02], [-9.34, 0.44, 36.88], [-0.94, 3.31, 35.45], [-1.77, 4.7, 34.86], [-1.73, 1.92, 34.85], [-9.44, 3.28, 34.87], [-4.31, 3.31, 34.28], [-2.63, 0.44, 32.66], [-0.11, 1.91, 32.08], [-0.15, 4.69, 32.09], [-2.56, 3.33, 32.07], [-0.93, 3.29, 31.5], [-2.57, 0.21, 30.05], [-4.31, 3.5, 29.88], [-0.84, 3.31, 29.8], [-2.6, 0.48, 28.36], [-3.05, 2.1, 28.04], [-3.73, 5.12, 27.66], [-1.03, 0.24, 27.72], [-0.73, 3.19, 27.18]], "largest_force_eV_per_A": 0.065}, "notes_on_the_results": {"warnings": ["The joined cell has next to no gap in r²SCAN, so the offsets depend on how the states there are filled."]}, "run_times": ["structure search with the learned potential PET-MAD and D3 (158 atoms): 411 s on 16 vCPUs (AMD EPYC).", "r²SCAN+rVV10 potentials and edges of a bulk crystal in our DFT code, 2 runs (8 to 13 atoms): 6 to 11 s each on 16 vCPUs (AMD EPYC, Intel Xeon).", "HSE06 band edges of a bulk crystal in our DFT code, 2 runs (8 to 13 atoms): 21 to 24 s each on 16 vCPUs (AMD EPYC).", "r²SCAN+rVV10 relaxation of a slab in our DFT code, 3 runs (78 to 158 atoms): 75 to 956 s each on 16 vCPUs (Intel Xeon).", "r²SCAN+rVV10 single point of a slab in our DFT code, 3 runs (78 to 158 atoms): 41 to 129 s each on 16 vCPUs (AMD EPYC, Intel Xeon)."]}